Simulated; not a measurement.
{"reaction": "Ru(EtCp)(dmpd) + Si(NH2)4 → Ru(EtCp)(NH2) + Si(NH2)3(CH(C(CH2)(CH3))2)", "site": "Si(NH2)4 stands for an amino group. The surface is silicon nitride.", "what": "Exchange. It breaks Ru–C and Si–N, and makes Ru–N and Si–C.", "abbreviations": {"dmpd": "2,4-dimethylpentadienyl, C7H11", "EtCp": "ethylcyclopentadienyl, C7H9"}, "about": "In area-selective deposition, unwanted growth often starts at a few sites or flaws of the surface that should stay bare. This is one first reaction at such a site, of a precursor, a fragment of one, an inhibitor, a co-reactant or a by-product. The second reactant is a small molecule that stands for one site of a surface, and its other groups only cap the bonds that would go on into the solid. It's free in the gas, so it lacks the solid's stiffness, crowding and neighbouring sites, and a cap that bends round and binds can set a value or a trend. Each molecule is taken as a monomer, though some dimerise, as many of Al's do. The entropies and rates are those of two free molecules, so they don't give a chance of sticking to a surface. The reaction was listed by rule, so the same pair may react faster in another way, and its molecules may never have been made. A complex may be held by a cap, and needn't be the lowest. Formulas show which atoms were joined at the start, and no multiple bonds.", "method": {"program": "PySCF 2.15.1, in Gaussian basis sets with density fitting. Elements beyond Kr have scalar-relativistic core potentials, and lighter ones no relativity.", "search": "The learned potential OrbMol-v2 searched each molecule's shapes, conformers and spins. It sought the path from random guesses with the bonds half made, and by drawing the free molecules together, and followed each saddle down on both sides. Isomers of one complex are taken to interconvert freely.", "structures": "The lowest few forms of each molecule and the lowest path's saddles were relaxed in ωB97X-D3(BJ), in def2-TZVP with def2-SVP on C and H. So were that path's intermediates, and the reactants' complex and the deepest one where the potential binds them by over 34 kJ/mol, in one whole spin. That functional also gave the harmonic vibrations (by finite differences), the dipoles, the Mayer bond orders and the Hirshfeld charges, whose free atoms are spherical, spin-restricted Hartree–Fock ones.", "energies": "Single points on those structures in def2-TZVPD, with no counterpoise correction. ωB97M-V is the main method, and each molecule has the spin that is lowest in it. Open shells are unrestricted, and so is a singlet saddle, pair's complex or molecule with a partly filled d shell, where ωB97X-D3(BJ) finds that lower. Those states were tested for stability only in that functional, from which the others start. The d⁰ molecules of Cr, Ru and Os were tested too, unless a doubt says otherwise, but are taken as open shells only where all four functionals prefer that by 8 kJ/mol or more, since exact exchange favours it. Other singlet molecules are restricted and untested. r²SCAN has no exact exchange, and usually puts barriers too low. Spin–orbit coupling is left out, but for the levels of free O, OH and halogen atoms, which are from separate first-order PBE0 runs in our DFT code.", "thermal_terms": "Ideal gases at 1 bar, of rigid rotors with unscaled harmonic vibrations, each in one conformer. The entropy of modes under about 100 cm⁻¹ is damped by Grimme's formula. All the methods share these terms.", "rates": "Transition-state theory from the free reactants over each saddle, with Eckart's tunnelling. That is in series with their meeting, as hard spheres 5 Å across, and with the products' parting, by detailed balance with such a meeting (or for a single product, with its falling apart at kT/h). They're forward rates, in the limit of high pressure, with any complex in a steady state. An error of 10 kJ/mol changes one eightfold at 300 °C. The shared entropies' error can be tenfold too, and isn't in the spread."}, "known_errors": ["Against measurements on small molecules, ωB97M-V missed three of our five marks. Its reaction enthalpies are off by 7 kJ/mol on average (8%) in 27 cases with no transition metal, which passed, and by 20 (24%) in 14 with one, which missed. Its 16 rates of abstraction are off threefold on average, which passed. Its 12 other rates are off twentyfold, and their changes between like cases by 106%, which missed. The worst are its only two of transition metals: Ti(NMe2)4 with NH3 is ten million times too slow, for no known reason, and Fe(CO)4 with H2, which changes spin, 20,000 times too fast. Its 20 activation energies are off by 7 kJ/mol (42%), which missed. In that order CCSD(T), which lacks that Ti case, is off by 6%, 16%, elevenfold, eightfold and 21%. Four more cases have no calculated rate. Nearly all the rates are of silanes and germanes, and none is of Mo, W, Ru, Rh or Ir, nor of an exchange between centres, a silylation, an addition to an oxo or a transfer of O.", "In 47 random cases with a rate, most of them small, a separate search from other random starts gave one over ten times higher in 1 (2%), by 300,000 times, and over ten times lower in 2.", "DFT refines only the potential's lowest saddle for a stage, unless that fails. ", "No site's model was checked against a measurement on a surface. So a small difference between two sites may be chance."], "molecules": {"Ru(EtCp)(dmpd)": {"spin": "singlet", "reacting_bonds": ["Ru–C 2.13 Å, order 0.51; summed over that group's 5 donor atoms, 2.96"], "charges_e": ["Ru +0.34"], "dipole_D": 1.03, "symmetry_number": 1}, "Si(NH2)4": {"spin": "singlet", "reacting_bonds": ["Si–N 1.72 Å, order 1.18"], "charges_e": ["Si +0.46"], "dipole_D": 0.01, "symmetry_number": 4}, "Ru(EtCp)(NH2)": {"spin": "singlet", "reacting_bonds": ["Ru–N 1.91 Å, order 0.88"], "charges_e": ["Ru +0.33"], "dipole_D": 0.34, "symmetry_number": 1}, "Si(NH2)3(CH(C(CH2)(CH3))2)": {"spin": "singlet", "reacting_bonds": ["Si–C 1.90 Å, order 0.94"], "charges_e": ["Si +0.45"], "dipole_D": 1.09, "symmetry_number": 1}}, "reaction_enthalpy_at_298_K_kJ_mol": {"ωB97M-V": 291.2, "PW6B95-D3(BJ)": 292.3, "PBE0-D3(BJ)": 294.1, "r²SCAN-D4": 298.9, "range": "7.7 kJ/mol, 3% of their mean size", "signs": "agree"}, "of_which_zero_point_kJ_mol": -9.0, "reaction_entropy_at_298_K_J_mol_K": 62.6, "ωB97M-V_reaction_free_energy_at_1_bar_kJ_mol": {"100 °C": 268.5, "200 °C": 263.3, "300 °C": 258.1, "400 °C": 253.0}, "paths": [{"whole_spin": "singlet", "tries": 124, "path": "The lowest found. A lower one may exist.", "stages": [{"imaginary_mode_cm-1": "205i", "enthalpy_over_the_free_reactants_at_298_K_kJ_mol": {"ωB97M-V": 198.3, "PW6B95-D3(BJ)": 194.7, "PBE0-D3(BJ)": 200.8, "r²SCAN-D4": 212.8, "range": "18.1 kJ/mol, 9% of their mean size", "signs": "agree"}, "of_which_zero_point_kJ_mol": 7.0, "entropy_at_298_K_J_mol_K": -197.1, "parting": ["Ru–C 2.42 Å, order 0.32; summed over that group's 5 donor atoms, 0.37", "Si–N 1.76 Å, order 1.02"], "forming": ["Ru–N 2.17 Å, order 0.43", "Si–C 2.54 Å, order 0.33"], "other_bonds_between_the_two": ["Ru–N 2.19 Å, order 0.40", "Ru–Si 2.70 Å, order 0.13"], "charge_on_the_first_reactants_atoms_e": -0.08, "structure_Å": "Ru 0.00 0.00 0.00; C -0.25 4.10 -1.20; H 0.56 4.05 -1.93; H -0.44 5.07 -0.73; C -1.01 3.03 -0.90; C -2.10 3.16 0.14; H -1.92 2.44 0.96; H -3.08 2.91 -0.30; H -2.15 4.17 0.58; C -0.86 1.67 -1.52; H -1.46 0.99 -0.86; C -1.49 1.44 -2.85; C -1.92 0.22 -3.25; H -2.38 0.07 -4.23; H -1.91 -0.64 -2.57; C -1.74 2.63 -3.75; H -2.59 3.20 -3.35; H -0.91 3.34 -3.79; H -1.99 2.31 -4.77; C 3.06 -1.13 1.81; H 3.10 -0.76 0.77; H 4.01 -0.88 2.31; H 3.01 -2.23 1.77; C 1.87 -0.55 2.57; H 2.01 0.54 2.70; H 1.83 -0.97 3.59; C 0.55 -0.78 1.90; C -0.63 0.05 2.05; H -0.71 0.93 2.69; C -1.66 -0.52 1.24; H -2.67 -0.12 1.12; C -1.16 -1.70 0.60; H -1.73 -2.37 -0.05; C 0.21 -1.85 1.01; H 0.89 -2.64 0.69; N 1.51 1.57 -0.19; H 2.36 1.44 0.34; H 1.08 2.46 0.01; Si 1.59 1.09 -1.89; N 0.82 -0.49 -1.95; H 1.45 -1.29 -1.97; H 0.07 -0.60 -2.62; N 1.55 2.15 -3.23; H 0.71 2.47 -3.68; H 2.37 2.21 -3.82; N 3.27 0.55 -1.86; H 3.61 0.04 -2.67; H 3.97 1.23 -1.60"}, {"imaginary_mode_cm-1": "78i", "enthalpy_over_the_free_reactants_at_298_K_kJ_mol": {"ωB97M-V": 204.5, "PW6B95-D3(BJ)": 203.2, "PBE0-D3(BJ)": 208.1, "r²SCAN-D4": 220.5, "range": "17.3 kJ/mol, 8% of their mean size", "signs": "agree"}, "of_which_zero_point_kJ_mol": 8.0, "entropy_at_298_K_J_mol_K": -199.0, "parting": ["Ru–C 2.55 Å, order 0.20; summed over that group's 5 donor atoms, 0.24", "Si–N 1.88 Å, order 0.85"], "forming": ["Ru–N 2.13 Å, order 0.49", "Si–C 2.05 Å, order 0.80"], "other_bonds_between_the_two": ["Ru–N 2.15 Å, order 0.46"], "charge_on_the_first_reactants_atoms_e": 0.06, "structure_Å": "Ru 0.00 0.00 0.00; C -1.32 4.18 -0.92; H -1.46 5.13 -0.40; H -0.88 4.20 -1.92; C -1.72 3.02 -0.37; C -2.35 2.97 1.00; H -3.34 2.49 0.95; H -1.74 2.36 1.68; H -2.47 3.97 1.44; C -1.58 1.68 -1.08; H -1.56 0.95 -0.20; C -2.88 1.24 -1.73; C -3.23 -0.06 -1.78; H -2.61 -0.83 -1.30; H -4.15 -0.38 -2.27; C -3.79 2.31 -2.29; H -3.23 3.04 -2.88; H -4.59 1.87 -2.89; H -4.25 2.87 -1.46; C 3.27 -1.61 -0.56; H 3.83 -1.22 0.31; H 2.94 -0.74 -1.15; H 3.98 -2.19 -1.17; C 2.08 -2.46 -0.13; H 1.59 -2.89 -1.01; H 2.44 -3.32 0.47; C 1.05 -1.71 0.67; C -0.37 -2.00 0.70; H -0.87 -2.79 0.15; C -0.98 -1.06 1.58; H -2.05 -0.99 1.79; C 0.03 -0.20 2.15; H -0.12 0.57 2.89; C 1.28 -0.61 1.57; H 2.24 -0.15 1.77; N -0.87 2.12 -3.69; H -1.83 1.83 -3.82; H -0.43 2.30 -4.58; Si 0.06 1.61 -2.30; N 0.96 1.78 -0.65; H 1.97 1.75 -0.67; H 0.68 2.58 -0.09; N 1.60 2.01 -3.11; H 1.63 2.25 -4.09; H 2.35 2.46 -2.62; N 0.11 -0.20 -2.14; H -0.70 -0.66 -2.53; H 0.95 -0.62 -2.51"}], "lowest_complexes_found": [{"what": "an intermediate with both the old and the new bonds", "enthalpy_over_the_free_reactants_at_298_K_kJ_mol": {"ωB97M-V": 101.9, "PW6B95-D3(BJ)": 106.6, "PBE0-D3(BJ)": 102.2, "r²SCAN-D4": 107.4, "range": "5.5 kJ/mol, 5% of their mean size", "signs": "agree"}, "entropy_at_298_K_J_mol_K": -207.5, "parting": ["Ru–C 2.13 Å, order 0.72; summed over that group's 5 donor atoms, 1.35", "Si–N 2.00 Å, order 0.68"], "forming": ["Ru–N 2.09 Å, order 0.59", "Si–C 1.92 Å, order 0.95"], "other_bonds_between_the_two": ["Ru–N 2.12 Å, order 0.52"], "charge_on_the_first_reactants_atoms_e": 0.06}]}], "rates": {"°C": [100, 200, 300, 400], "log10_rate_constant_cm3_per_molecule_and_s": {"ωB97M-V": [-47.2, -39.6, -35.5, -32.7], "PW6B95-D3(BJ)": [-47.4, -39.4, -35.4, -32.6], "PBE0-D3(BJ)": [-47.7, -39.9, -35.9, -33.0], "r²SCAN-D4": [-48.4, -41.3, -37.0, -34.0], "range": [1.2, 1.9, 1.6, 1.4]}, "ωB97M-V_log10_chance_per_collision": [-37.7, -30.0, -26.1, -23.3], "ωB97M-V_limited_at_300_°C_by": "a saddle", "ωB97M-V_tunnelling_factor_at_the_highest_saddle": [1.0, 1.0, 1.0, 1.0]}, "doubts": ["Some of these results are doubtful; see the notes after them."], "notes_on_the_results": {"doubts": ["The highest saddle is also held by another of the model's groups (Ru–N 2.15 Å, order 0.46). Unless that is a neighbouring group of the site itself, a surface may not offer it, so the saddle may lie too low."]}, "run_times": ["search over shapes, conformers and spins, with the learned potential OrbMol-v2, 2 runs (28 to 35 atoms): 232 to 311 s each on 16 vCPUs (AMD EPYC).", "ωB97X-D3(BJ) relaxations and vibrations, and single points in four functionals, in PySCF, 3 runs (20 to 35 atoms): 2,195 to 7,988 s each on 16 vCPUs (AMD EPYC).", "search over shapes, conformers and spins, with the learned potential OrbMol-v2, 2 runs (13 to 20 atoms): 44 to 117 s each on 4 vCPUs (AMD EPYC).", "ωB97X-D3(BJ) relaxations and vibrations, and single points in four functionals, in PySCF (13 atoms): 249 s on 8 vCPUs (AMD EPYC).", "search for a reaction's path, with the learned potential OrbMol-v2 (48 atoms): 6,406 s on 16 vCPUs (AMD EPYC).", "ωB97X-D3(BJ) saddle search and vibrations, and single points in four functionals, in PySCF, 2 runs (48 atoms): 13,714 to 15,770 s each on 32 vCPUs (AMD EPYC).", "ωB97X-D3(BJ) relaxation of a complex, its vibrations, and single points in four functionals, in PySCF (48 atoms): 19,297 s on 32 vCPUs (Intel Xeon)."]}